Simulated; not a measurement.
{"formula": "CsSb4F13", "space_group": "I-4", "property": "effective masses", "method": {"name": "r²SCAN without spin–orbit coupling or phonons, as the bare bands' conductivity masses, averaged over each edge's carriers at 300 K", "program": "The DFT code and BoltzTraP2 26.3.1", "known_error": "We have no test on bands as narrow as its holes', whose masses depend strongly on the functional, and whose real carriers often hop as small polarons, while in our tests the electrons' masses of 12 semiconductors were 8% off HSE06's."}, "notes": ["A carrier's mass is the harmonic mean over directions.", "The distance to the next band is the least at one k-point, among the states within 0.1 eV of the edge.", "Spin–orbit coupling on its heavy atoms can change the masses markedly.", "Coordinates of k are in the reciprocal axes of the conventional cell.", "The remaining notes are on the crystal's structure and ground state.", "The gap of a halide in r²SCAN is typically 25 to 35% too narrow, by our tests."], "values": {"electron_mass_mₑ": 2.1, "electron_masses_by_direction_mₑ": {"in the ab plane": 1.6, "along c": 4.7}, "electron_density_of_states_mass_mₑ": 3.8, "effective_density_of_conduction_states_at_300_K_per_cm3": 1.8e+20, "conduction_bottom_at": "near k = (0, 0, 0.72)", "distance_to_the_next_conduction_band_eV": 0.43, "hole_mass_mₑ": 6.2, "hole_masses_by_direction_mₑ": {"in the ab plane": 6.6, "along c": 5.6}, "hole_density_of_states_mass_mₑ": 6.3, "effective_density_of_valence_states_at_300_K_per_cm3": 4e+20, "valence_top_at": "Γ", "distance_to_the_next_valence_band_eV": 0.2}, "structure": {"cell": {"a": 9.582, "c": 6.833}, "sites": [["Cs", "2a", 0, 0, 0], ["Sb", "8g", 0.0175, 0.3023, 0.4923], ["F", "2c", 0, 0.5, 0.25], ["F", "8g", 0.0785, 0.3663, 0.9082], ["F", "8g", 0.0771, 0.8473, 0.6417], ["F", "8g", 0.1025, 0.7611, 0.2817]], "relaxed_in": "r²SCAN", "starting_structure": "a guess, made by putting other elements into another crystal's structure, and relaxing or resizing it with learned potentials"}, "ground_state": {"method": "r²SCAN", "program": "dft", "energy_above_hull_meV_per_atom": 0, "magnetic_order": "none"}, "run_times": {"this_property": ["r²SCAN single point with band energies, 2 runs (18 atoms, 32 k-points): 17 s (bands at 2 k-points) and 30 s (bands at 31 k-points) on 4 vCPUs (Intel Xeon).", "r²SCAN single point with band energies, 4 runs (18 atoms, 32 k-points): from 23 s (bands at 114 k-points) to 1.7 min (bands at 320 k-points) on 16 vCPUs (Intel Xeon), summing to 3.6 min.", "BoltzTraP2, band interpolation and Boltzmann transport (18 atoms, 5 bands, 314 irreducible k-points): 4 s on 4 vCPUs (AMD EPYC).", "Together these used 61 vCPU-minutes."]}}